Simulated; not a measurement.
{"title": "Diffusion of S through RhSi, as an interstitial", "series": ["Light impurities in RhSi, between the sites", "S in silicides, between the sites"], "method": "Plane-wave PAW DFT in VASP 6.6.1, in a neutral periodic cell of the ideal crystal, of fixed size, with no spin–orbit coupling. The supercells have no spin, though PBEsol tested the guest's main structures for a moment. The learned potentials PET-OMat-S 1.0 and PET-MAD-S 1.6 proposed structures and shaped the optimiser's steps, and give none of the values. r²SCAN relaxed them with quicker settings: a coarse 2×2×2 k-mesh, a smearing of 0.2 eV, a cutoff of 400 eV, and softer PAW datasets, some with fewer semicore shells. Those also gave the guest's force constants, by central differences with the host held still. Its final energies are single points at 500 eV, with the recommended or harder datasets, on a 5×5×5 mesh in the coarse mesh's density (Harris's energy), extrapolated from a smearing of 0.1 eV to none. For those each structure was given any symmetry that it had within 0.1 Å, and stretched to those datasets' lattice, which was relaxed at 800 eV. r²SCAN+rVV10, PBEsol and RPBE gave single points at those structures on the coarse mesh, stretched to each one's own lattice (for r²SCAN+rVV10 only to first order, by the pressure), and take r²SCAN's correction for the mesh and its force constants. Each relaxed its own gases and elements.", "search": "Between them the potentials found 45 forms and tried 175 paths. r²SCAN's runs on those that could matter numbered 75 for single points, 1 for relaxations and 8 for searches for saddles. Each new saddle that converged was followed down to its ends. Twenty random cases were searched again, harder and from another seed but with the same potentials. They gave no path that was over 0.02 eV (1%) lower. The guest may push out a host atom that stays near, but the crystal has no other defect. In a real film, grain boundaries are often much faster than the lattice.", "definitions": "A migration barrier is the highest saddle of the lowest path found on which the guest can travel without end in those directions, over its lowest form. Directions are on the conventional cell's three axes. The diffusivity is a lone interstitial's, from harmonic transition-state theory for each hop found, summed over the crystal's network of them. It counts only the guest's own vibrations, and leaves out the host's, tunnelling, recrossing, expansion, melting and changes of phase. The theory fails where a barrier is under a few kT, and an error of 0.1 eV is 0.75 decades at 400 °C. The activation energy and D₀ are those of the tangent to ln D against 1/kT. The permeability is the interstitials' steady flux times a film's thickness, with 1 bar of each named gas on one side and no guest on the other. It assumes a dilute solution, surfaces in equilibrium with the gases, and that no compound of the guest forms, so under a reactive gas it's only a coefficient, to be scaled down to the guest's real activity. A relaxation volume is the defect's swelling of the crystal at a fixed shape: the rise in the cell's pressure times its volume, over the bulk modulus for an even scaling of the perfect crystal. A free crystal's can differ much where the crystal is anisotropic or its atoms shift under pressure, and a small one even in sign. The strain energy is roughly what the even swelling would release, and hasn't been taken off.", "known_errors": "We found no sound measurement for this sort of guest and host, so these values are unchecked. In tests, a still finer mesh moved barriers by up to 0.04 eV (3%) in eight cases, harder datasets at 600 eV by up to 0.01 eV (1%) in six, and a self-consistent density by as much in five. The fine mesh's own correction can be 0.2 eV (about 10%), so the path that the coarse one chose may not be quite the lowest. The cell's size wasn't tested. Relaxation volumes come from the coarse mesh, and were up to 12% off for five interstitials, and probably about 20% for copper's vacancy, though one doubtful test gave 50%. A hop that seemed to lie well under the highest had only one single point, which can miss its top.", "host": {"name": "RhSi", "structure": "MnP type", "space_group": "Pnma (62)", "r²SCAN lattice constants, Å": [5.548, 3.093, 6.38], "r²SCAN bulk modulus, under a uniform stretch with no relaxation, GPa": 228, "supercell": "96 sites, about 11 Å or more from their images", "formation energy, eV per atom": {"r²SCAN": -0.84, "r²SCAN+rVV10": -0.85, "PBEsol": -0.89, "RPBE": -0.8}, "r²SCAN mean Bader charges, e": {"Rh": -0.83, "Si": 0.83}}, "traps": "In r²SCAN, the Rh vacancy binds this guest by 3.36 eV. In r²SCAN, the Si vacancy binds this guest by 5.34 eV. With vacancies in equilibrium, r²SCAN has at most about 10^-18 of the guests as interstitials at 400 °C. So a measured diffusivity would be that much lower, unless the guest moves faster with vacancies, which wasn't calculated. Such traps lower the effective diffusivity, but not the steady permeation by interstitials.", "values": {"migration barrier along [0 1 0], eV": {"static": {"r²SCAN": 1.37, "r²SCAN+rVV10": 1.36, "PBEsol": 1.13, "RPBE": 1.12}, "with zero-point energies": {"r²SCAN": 1.33, "r²SCAN+rVV10": 1.32, "PBEsol": 1.09, "RPBE": 1.08}}, "migration barrier in all three dimensions, eV": {"static": {"r²SCAN": 1.5, "r²SCAN+rVV10": 1.46, "PBEsol": 1.16, "RPBE": 1.23}, "with zero-point energies": {"r²SCAN": 1.46, "r²SCAN+rVV10": 1.42, "PBEsol": 1.13, "RPBE": 1.19}}, "agreement": "r²SCAN, r²SCAN+rVV10, PBEsol and RPBE put the lowest static barrier from 1.12 to 1.37 eV, a spread of 18% of r²SCAN's value.", "diffusivity in the fastest direction": {"direction, in r²SCAN at 400 °C": "along [0 1 0]", "log₁₀ D, with D in m²/s": {"100 °C": {"r²SCAN": -24.3, "r²SCAN+rVV10": -24.2, "PBEsol": -21.0, "RPBE": -20.9}, "400 °C": {"r²SCAN": -16.1, "r²SCAN+rVV10": -16.0, "PBEsol": -14.2, "RPBE": -14.2}, "800 °C": {"r²SCAN": -12.3, "r²SCAN+rVV10": -12.2, "PBEsol": -11.1, "RPBE": -11.1}}, "activation energy at 400 °C, eV": {"r²SCAN": 1.37, "r²SCAN+rVV10": 1.36, "PBEsol": 1.12, "RPBE": 1.12}, "log₁₀ D₀ at 400 °C, with D₀ in m²/s": {"r²SCAN": -5.8, "r²SCAN+rVV10": -5.8, "PBEsol": -5.8, "RPBE": -5.8}}, "diffusivity in the slowest direction": {"direction, in r²SCAN at 400 °C": "along [1 0 0]", "log₁₀ D, with D in m²/s": {"100 °C": {"r²SCAN": -25.7, "r²SCAN+rVV10": -25.1, "PBEsol": -21.8, "RPBE": -22.1}, "400 °C": {"r²SCAN": -16.8, "r²SCAN+rVV10": -16.5, "PBEsol": -14.9, "RPBE": -14.9}, "800 °C": {"r²SCAN": -12.7, "r²SCAN+rVV10": -12.6, "PBEsol": -11.8, "RPBE": -11.6}}, "activation energy at 400 °C, eV": {"r²SCAN": 1.47, "r²SCAN+rVV10": 1.42, "PBEsol": 1.13, "RPBE": 1.18}, "log₁₀ D₀ at 400 °C, with D₀ in m²/s": {"r²SCAN": -5.7, "r²SCAN+rVV10": -5.8, "PBEsol": -6.5, "RPBE": -6.1}}, "log₁₀ of the permeability in the fastest direction, in atoms m⁻¹ s⁻¹": {"under S₂": {"100 °C": {"r²SCAN": -42.5, "r²SCAN+rVV10": -41.1, "PBEsol": -37.6, "RPBE": -41.2}, "400 °C": {"r²SCAN": -15.8, "r²SCAN+rVV10": -15.1, "PBEsol": -13.1, "RPBE": -15.1}, "800 °C": {"r²SCAN": -3.4, "r²SCAN+rVV10": -2.9, "PBEsol": -1.6, "RPBE": -2.9}}, "under H₂S and H₂": {"100 °C": {"r²SCAN": -50.4, "r²SCAN+rVV10": -49.0, "PBEsol": -47.5, "RPBE": -48.6}, "400 °C": {"r²SCAN": -19.2, "r²SCAN+rVV10": -18.4, "PBEsol": -17.5, "RPBE": -18.2}, "800 °C": {"r²SCAN": -4.5, "r²SCAN+rVV10": -4.0, "PBEsol": -3.5, "RPBE": -3.9}}}}, "the lowest form, in r²SCAN": {"form": "The guest lies 1.22 Å from the nearest site, which is one of Si. Site with no atom of its own within 0.7 Å: Si (1.2 Å from the guest). An atom of Si (2.0 Å from the guest) lies off the sites, or shares one.", "guest's nearest atoms' distances, Å": {"Si": [2.04], "Rh": [2.17, 2.17, 2.18]}, "guest's Bader charge, e": -0.78, "guest's Bader volume, Å³": 14.5, "quanta of the guest's vibrations, meV": [50, 57, 58], "relaxation volume, Å³": 21.4, "strain energy of the fixed cell, eV": 0.25, "atoms around the guest (x y z from it, Å)": "Si 2.04 0.00 -0.04; Rh -0.54 1.94 -0.82; Rh -0.54 -1.94 -0.82; Rh -0.61 0.00 2.10; Si -1.61 0.00 -2.24; Si -2.38 1.61 0.93; Si -2.38 -1.61 0.93; Rh 2.26 1.82 -1.39; Rh 2.26 -1.82 -1.39; Rh 2.24 0.00 2.42; Si 1.21 3.22 0.25; Si 1.21 -3.22 0.25; Si 0.47 1.61 -3.04; Si 0.47 -1.61 -3.04"}, "the highest saddle for travel along [0 1 0], in r²SCAN": {"on a hop in which": "the guest moves 1.76 Å, an atom of Si moves 1.61 Å and an atom of Si moves 1.3 Å", "form": "The guest lies 1.38 Å from the nearest site, which is one of Si. Sites with no atom of their own within 0.7 Å: Si (1.4 Å from the guest), Si (1.5 Å from the guest). An atom of Si (2.2 Å from the guest) lies off the sites, or shares one. An atom of Si (2.2 Å from the guest) lies off the sites, or shares one.", "guest's nearest atoms' distances, Å": {"Si": [2.16, 2.17, 2.29], "Rh": [2.27, 2.4, 2.76, 2.79]}, "guest's Bader charge, e": -1.28, "guest's Bader volume, Å³": 15.5, "quanta of the guest's vibrations across the path, meV": [33, 47], "relaxation volume, Å³": 20.7, "strain energy of the fixed cell, eV": 0.23, "atoms around the guest (x y z from it, Å)": "Si 0.97 -1.20 1.52; Si -2.05 0.42 -0.57; Rh -0.50 -1.26 -1.83; Si 0.62 2.14 0.51; Rh -0.43 0.60 2.28; Rh 2.29 -1.10 -1.07; Rh -0.48 2.08 -1.78; Rh 2.36 0.67 1.59; Si 1.30 0.46 -2.66; Si -1.48 -2.74 -0.12; Rh 2.36 2.02 -1.09"}, "the highest saddle for travel in all three dimensions, in r²SCAN": {"on a hop in which": "the guest moves 2.36 Å and an atom of Si moves 1.62 Å", "form": "The guest lies 1.76 Å from the nearest site, which is one of Rh.", "guest's nearest atoms' distances, Å": {"Rh": [2.15, 2.22, 2.4, 2.54, 2.73], "Si": [2.25, 2.4, 2.47]}, "guest's Bader charge, e": -0.85, "guest's Bader volume, Å³": 13.2, "quanta of the guest's vibrations across the path, meV": [37, 56], "relaxation volume, Å³": 18.5, "strain energy of the fixed cell, eV": 0.19, "atoms around the guest (x y z from it, Å)": "Rh 0.97 -1.89 -0.36; Rh 0.89 1.99 -0.41; Si -0.18 0.52 -2.18; Si -0.96 -1.63 1.47; Rh 0.91 0.08 2.22; Si -0.95 1.79 1.42; Rh -1.84 -1.50 -0.90; Rh -1.89 1.72 -0.94; Si 2.77 0.06 0.59; Si -2.93 0.10 0.59; Rh -1.85 0.10 2.83"}, "path": {"about": "These hops can be repeated without end, with any steps between forms that differ by under 0.35 Å, which are taken to have no barrier and aren't listed. Energies here are r²SCAN's with the quicker settings, which can be 0.1 eV or more off, over form A, which is the lowest. A form with no energy wasn't fully relaxed in DFT, and its shape may be a learned potential's.", "forms": {"A": {"energy, eV": 0.0, "form": "The guest lies 1.22 Å from the nearest site, which is one of Si. Site with no atom of its own within 0.7 Å: Si (1.2 Å from the guest). An atom of Si (2.0 Å from the guest) lies off the sites, or shares one.", "guest's nearest atoms' distances, Å": {"Si": [2.04], "Rh": [2.17, 2.17, 2.18]}}, "B": {"energy, eV": null, "form": "The guest is on a site of Si, 0.49 Å from its centre. An atom of Si (2.1 Å from the guest) lies off the sites, or shares one.", "guest's nearest atoms' distances, Å": {"Si": [2.11], "Rh": [2.18, 2.27, 2.62, 2.64]}}, "C": {"energy, eV": null, "form": "The guest is on a site of Si, 0.31 Å from its centre. An atom of Si (2.4 Å from the guest) lies off the sites, or shares one.", "guest's nearest atoms' distances, Å": {"Rh": [2.36, 2.45, 2.5, 2.52, 2.95, 2.95], "Si": [2.4, 2.52, 2.52]}}, "D": {"energy, eV": null, "form": "The guest is on a site of Si, 0.59 Å from its centre. An atom of Si (2.1 Å from the guest) lies off the sites, or shares one.", "guest's nearest atoms' distances, Å": {"Si": [2.15, 2.41], "Rh": [2.28, 2.3, 2.54, 2.71]}}, "E": {"energy, eV": null, "form": "The guest lies 0.79 Å from the nearest site, which is one of Si. Site with no atom of its own within 0.7 Å: Si (0.8 Å from the guest). An atom of Si (2.1 Å from the guest) lies off the sites, or shares one.", "guest's nearest atoms' distances, Å": {"Si": [2.09, 2.37, 2.37], "Rh": [2.28, 2.29, 2.48]}}}, "hops": [{"from": "A", "to": "B", "in which": "an atom of Si moves 1.66 Å and the guest moves 1.16 Å", "top, eV": 1.22}, {"from": "B", "to": "C", "top, eV": null, "note": "No saddle was shown to join these forms. The path is a learned potential's or a straight one, which DFT checked only by single points."}, {"from": "C", "to": "D", "top, eV": null, "note": "No saddle was shown to join these forms. The path is a learned potential's or a straight one, which DFT checked only by single points."}, {"from": "D", "to": "E", "in which": "the guest moves 1.76 Å, an atom of Si moves 1.61 Å and an atom of Si moves 1.3 Å", "top, eV": 1.36}, {"from": "E", "to": "D", "in which": "the guest moves 1.76 Å, an atom of Si moves 1.61 Å and an atom of Si moves 1.3 Å", "top, eV": 1.36}, {"from": "D", "to": "C", "top, eV": null, "note": "No saddle was shown to join these forms. The path is a learned potential's or a straight one, which DFT checked only by single points."}, {"from": "C", "to": "B", "top, eV": null, "note": "No saddle was shown to join these forms. The path is a learned potential's or a straight one, which DFT checked only by single points."}, {"from": "B", "to": "A", "in which": "an atom of Si moves 1.66 Å and the guest moves 1.16 Å", "top, eV": 1.22}]}, "run_times": ["a perfect crystal, relaxed in r²SCAN in VASP, 4 runs (1 to 8 atoms): 74 to 798 s each on 32 vCPUs (AMD EPYC, Intel Xeon).", "a perfect crystal, relaxed in PBEsol in VASP, 3 runs (1 to 8 atoms): 35 to 871 s each on 32 vCPUs (AMD EPYC).", "a perfect crystal, relaxed in RPBE in VASP, 3 runs (1 to 8 atoms): 33 to 581 s each on 32 vCPUs (AMD EPYC, Intel Xeon).", "a perfect crystal, relaxed in r²SCAN+rVV10 in VASP, 3 runs (1 to 8 atoms): 77 to 952 s each on 32 vCPUs (AMD EPYC).", "a reference gas, relaxed in r²SCAN in VASP, with its vibrations, 3 runs (2 to 3 atoms): 197 to 384 s each on 16 vCPUs (AMD EPYC).", "a reference gas, relaxed in PBEsol in VASP, with its vibrations, 3 runs (2 to 3 atoms): 159 to 232 s each on 16 vCPUs (AMD EPYC).", "a reference gas, relaxed in RPBE in VASP, with its vibrations, 3 runs (2 to 3 atoms): 90 to 222 s each on 16 vCPUs (AMD EPYC, Intel Xeon).", "a reference gas, relaxed in r²SCAN+rVV10 in VASP, with its vibrations, 3 runs (2 to 3 atoms): 550 to 1,131 s each on 16 vCPUs (AMD EPYC, Intel Xeon).", "single points in r²SCAN and r²SCAN+rVV10 in VASP, with Bader charges by critic2, and r²SCAN's levels on the fine mesh, 6 runs (96 to 97 atoms): 2,313 to 6,377 s each on 32 vCPUs (AMD EPYC, Intel Xeon).", "a PBEsol single point in VASP, on the coarse mesh, 6 runs (96 to 97 atoms): 304 to 566 s each on 16 vCPUs (AMD EPYC, Intel Xeon).", "a RPBE single point in VASP, on the coarse mesh, 6 runs (96 to 97 atoms): 525 to 843 s each on 16 vCPUs (AMD EPYC, Intel Xeon).", "a search for forms and paths with the learned potential PET-OMat-S 1.0, which only proposes structures (97 atoms): 1,025 s on 8 vCPUs (AMD EPYC).", "a search for forms and paths with the learned potential PET-MAD-S 1.6, which only proposes structures (97 atoms): 1,654 s on 8 vCPUs (AMD EPYC).", "the choice of the next runs, with any further paths from the learned potential PET-OMat-S 1.0, 9 runs: 2 to 5 s each on 4 vCPUs (AMD EPYC, Intel Xeon).", "a r²SCAN single point in VASP, to screen a proposed structure, 75 runs (97 atoms): 287 to 788 s each on 16 vCPUs (AMD EPYC, Intel Xeon).", "a r²SCAN relaxation in VASP, with the guest's force constants (97 atoms): 1,315 s on 32 vCPUs (AMD EPYC).", "a r²SCAN search for a saddle in VASP, with the guest's force constants and a descent to its ends, 6 runs (97 atoms): 826 to 5,808 s each on 32 vCPUs (AMD EPYC, Intel Xeon).", "a r²SCAN search for a saddle in VASP, from an elastic band, with the guest's force constants and a descent to its ends, 2 runs (97 atoms): 12,241 to 19,408 s each on 32 vCPUs (AMD EPYC, Intel Xeon).", "PBEsol single points in VASP, with and without spin, 2 runs (97 atoms): 1,092 to 1,326 s each on 16 vCPUs (AMD EPYC)."]}